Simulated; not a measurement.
{"reaction": "SnCl4 + (CH3)3CNH2 → Sn((CH3)3CNH)Cl3 + HCl", "what": "Protolysis in the gas: the (CH3)3CNH of (CH3)3CNH2 takes the place of Cl on Sn, and that leaves with its H.", "about": "One reaction of two uncharged molecules in the gas. The first is a precursor for atomic layer or chemical vapour deposition, a fragment of one or the product of its earlier exchanges, and the other a co-reactant, etchant, by-product or radical that it may meet. Such reactions run where doses overlap, and are only analogues of those on a surface. The reaction was listed by rule, so the same pair may react faster in another way, and its molecules may never have been made. Each is taken as a monomer, though some, such as BH3 and many of Al's, dimerise. Formulas show which atoms are joined, and no multiple bonds.", "method": {"program": "PySCF 2.15.1, in Gaussian basis sets with density fitting. Elements beyond Kr have scalar-relativistic core potentials, and lighter ones no relativity.", "search": "The learned potential OrbMol-v2 searched each molecule's shapes, conformers and spins. It sought the path from random guesses with the bonds half made, and by drawing the free molecules together, and followed each saddle down on both sides. Isomers of one complex are taken to interconvert freely.", "structures": "The lowest few forms of each molecule and the lowest path's saddles were relaxed in ωB97X-D3(BJ), in def2-TZVP with def2-SVP on C and H. So were that path's intermediates, and the reactants' complex and the deepest one where the potential binds them by over 34 kJ/mol, in one whole spin. That functional also gave the harmonic vibrations (by finite differences), the dipoles, the Mayer bond orders and the Hirshfeld charges, whose free atoms are spherical, spin-restricted Hartree–Fock ones.", "energies": "Single points on those structures in def2-TZVPD, with no counterpoise correction. ωB97M-V is the main method, and each molecule has the spin that is lowest in it. Open shells are unrestricted, and so is a singlet saddle, pair's complex or molecule with a partly filled d shell, where ωB97X-D3(BJ) finds that lower. Those states were tested for stability only in that functional, from which the others start. The d⁰ molecules of Cr, Ru and Os were tested too, unless a doubt says otherwise, but are taken as open shells only where all four functionals prefer that by 8 kJ/mol or more, since exact exchange favours it. Other singlet molecules are restricted and untested. r²SCAN has no exact exchange, and usually puts barriers too low. Spin–orbit coupling is left out, but for the levels of free O, OH and halogen atoms, which are from separate first-order PBE0 runs in our DFT code.", "CCSD(T)": "On restricted Hartree–Fock orbitals with a frozen core, in def2-TZVPP, plus MP2's change on going to def2-QZVPP. It isn't extrapolated to a complete basis. Transition metals' outer s and p shells, and the d shells of Ga to Br and In to I, are correlated in these valence bases with no counterpoise correction, which overbinds their saddles and complexes (by up to 26 kJ/mol, or 39%, in a few tests in MP2).", "thermal_terms": "Ideal gases at 1 bar, of rigid rotors with unscaled harmonic vibrations, each in one conformer. The entropy of modes under about 100 cm⁻¹ is damped by Grimme's formula. All the methods share these terms.", "rates": "Transition-state theory from the free reactants over each saddle, with Eckart's tunnelling. That is in series with their meeting, as hard spheres 5 Å across, and with the products' parting, by detailed balance with such a meeting (or for a single product, with its falling apart at kT/h). They're forward rates, in the limit of high pressure, with any complex in a steady state. An error of 10 kJ/mol changes one eightfold at 300 °C. The shared entropies' error can be tenfold too, and isn't in the spread."}, "known_errors": ["Against measurements on small molecules, ωB97M-V missed three of our five marks. Its reaction enthalpies are off by 7 kJ/mol on average (8%) in 27 cases with no transition metal, which passed, and by 20 (24%) in 14 with one, which missed. Its 16 rates of abstraction are off threefold on average, which passed. Its 12 other rates are off twentyfold, and their changes between like cases by 106%, which missed. The worst are its only two of transition metals: Ti(NMe2)4 with NH3 is ten million times too slow, for no known reason, and Fe(CO)4 with H2, which changes spin, 20,000 times too fast. Its 20 activation energies are off by 7 kJ/mol (42%), which missed. In that order CCSD(T), which lacks that Ti case, is off by 6%, 16%, elevenfold, eightfold and 21%. Four more cases have no calculated rate. Nearly all the rates are of silanes and germanes, and none is of Mo, W, Ru, Rh or Ir, nor of an exchange between centres, a silylation, an addition to an oxo or a transfer of O.", "In 47 random cases with a rate, most of them small, a separate search from other random starts gave one over ten times higher in 1 (2%), by 300,000 times, and over ten times lower in 2.", "DFT refines only the potential's lowest saddle for a stage, unless that fails. "], "molecules": {"SnCl4": {"spin": "singlet", "reacting_bonds": ["Sn–Cl 2.28 Å, order 1.04"], "charges_e": ["Sn +0.56"], "dipole_D": 0.02, "symmetry_number": 12}, "(CH3)3CNH2": {"spin": "singlet", "reacting_bonds": ["H–N 1.02 Å, order 0.99"], "dipole_D": 1.29, "symmetry_number": 1}, "Sn((CH3)3CNH)Cl3": {"spin": "singlet", "reacting_bonds": ["Sn–N 1.98 Å, order 1.02"], "charges_e": ["Sn +0.57"], "dipole_D": 3.6, "symmetry_number": 1}, "HCl": {"spin": "singlet", "reacting_bonds": ["H–Cl 1.28 Å, order 0.99"], "dipole_D": 1.26, "symmetry_number": 1}}, "reaction_enthalpy_at_298_K_kJ_mol": {"ωB97M-V": 53.8, "PW6B95-D3(BJ)": 56.4, "PBE0-D3(BJ)": 56.4, "r²SCAN-D4": 57.3, "CCSD(T)": 46.8, "range": "10.5 kJ/mol, 19% of their mean size", "signs": "agree"}, "of_which_zero_point_kJ_mol": -12.3, "reaction_entropy_at_298_K_J_mol_K": -14.1, "ωB97M-V_reaction_free_energy_at_1_bar_kJ_mol": {"100 °C": 59.6, "200 °C": 61.7, "300 °C": 63.8, "400 °C": 65.8}, "paths": [{"whole_spin": "singlet", "tries": 240, "path": "The lowest found. A lower one may exist.", "stages": [{"saddle_between": "the reactants' complex and the products' complex, by descents on the potential, whose saddle is like this one", "imaginary_mode_cm-1": "448i", "enthalpy_over_the_free_reactants_at_298_K_kJ_mol": {"ωB97M-V": 36.1, "PW6B95-D3(BJ)": 38.5, "PBE0-D3(BJ)": 26.1, "r²SCAN-D4": 24.6, "range": "13.9 kJ/mol, 44% of their mean size", "signs": "agree"}, "of_which_zero_point_kJ_mol": -9.5, "entropy_at_298_K_J_mol_K": -166.4, "parting": ["Sn–Cl 3.38 Å, order 0.16", "H–N 1.38 Å, order 0.28"], "forming": ["Sn–N 2.04 Å, order 0.82", "H–Cl 1.47 Å, order 0.68"], "charge_on_the_first_reactants_atoms_e": -0.19, "structure_Å": "Sn 0.00 0.00 0.00; Cl -0.51 2.20 -0.31; Cl -1.84 -1.31 0.24; Cl -0.97 -0.39 -3.21; Cl 1.10 -0.14 2.02; C 2.50 -1.97 -2.98; H 3.09 -1.13 -3.38; H 3.12 -2.88 -3.04; H 1.61 -2.11 -3.60; C 2.11 -1.70 -1.52; C 1.23 -2.83 -0.98; H 0.99 -2.69 0.09; H 1.75 -3.79 -1.07; H 0.29 -2.90 -1.55; C 3.36 -1.52 -0.65; H 3.97 -2.43 -0.67; H 3.98 -0.69 -1.03; H 3.09 -1.30 0.39; N 1.29 -0.45 -1.52; H 1.88 0.37 -1.70; H 0.31 -0.45 -2.48"}], "lowest_complexes_found": [{"what": "the reactants' complex", "enthalpy_over_the_free_reactants_at_298_K_kJ_mol": {"ωB97M-V": -65.9, "PW6B95-D3(BJ)": -63.1, "PBE0-D3(BJ)": -68.2, "r²SCAN-D4": -67.5, "range": "5.1 kJ/mol, 8% of their mean size", "signs": "agree"}, "entropy_at_298_K_J_mol_K": -163.2, "parting": ["Sn–Cl 2.33 Å, order 0.93", "H–N 1.02 Å, order 0.95"], "forming": ["Sn–N 2.34 Å, order 0.47", "H–Cl 2.62 Å, order 0.02"], "charge_on_the_first_reactants_atoms_e": -0.25}]}], "rates": {"°C": [100, 200, 300, 400], "log10_rate_constant_cm3_per_molecule_and_s": {"ωB97M-V": [-20.3, -19.2, -18.4, -17.9], "PW6B95-D3(BJ)": [-20.6, -19.4, -18.7, -18.1], "PBE0-D3(BJ)": [-19.0, -18.1, -17.5, -17.1], "r²SCAN-D4": [-18.8, -17.9, -17.4, -17.0], "range": [1.8, 1.5, 1.3, 1.1]}, "ωB97M-V_log10_chance_per_collision": [-10.8, -9.7, -9.0, -8.5], "ωB97M-V_limited_at_300_°C_by": "a saddle", "ωB97M-V_tunnelling_factor_at_the_highest_saddle": [1.0, 1.0, 1.0, 1.0]}, "run_times": ["search over shapes, conformers and spins, with the learned potential OrbMol-v2, 4 runs (2 to 19 atoms): 10 to 47 s each on 4 vCPUs (AMD EPYC, Intel Xeon).", "ωB97X-D3(BJ) relaxations and vibrations, and single points in four functionals, in PySCF, 2 runs (5 to 19 atoms): 148 to 1,541 s each on 8 vCPUs (AMD EPYC, Intel Xeon).", "ωB97X-D3(BJ) relaxations and vibrations, and single points in four functionals, in PySCF, 2 runs (2 to 16 atoms): 8 to 340 s each on 4 vCPUs (AMD EPYC).", "search for a reaction's path, with the learned potential OrbMol-v2, 2 runs (21 atoms): 487 to 700 s each on 16 vCPUs (Intel Xeon).", "ωB97X-D3(BJ) saddle search and vibrations, and single points in four functionals, in PySCF (21 atoms): 2,023 s on 16 vCPUs (AMD EPYC).", "ωB97X-D3(BJ) relaxation of a complex, its vibrations, and single points in four functionals, in PySCF (21 atoms): 2,837 s on 16 vCPUs (Intel Xeon).", "CCSD(T) in a triple-zeta basis, and MP2 in that and a quadruple-zeta one, in PySCF (5 atoms): 290 s on 8 vCPUs (AMD EPYC).", "CCSD(T) in a triple-zeta basis, and MP2 in that and a quadruple-zeta one, in PySCF (16 atoms): 439 s on 16 vCPUs (AMD EPYC).", "CCSD(T) in a triple-zeta basis, and MP2 in that and a quadruple-zeta one, in PySCF (19 atoms): 7,988 s on 32 vCPUs (Intel Xeon).", "CCSD(T) in a triple-zeta basis, and MP2 in that and a quadruple-zeta one, in PySCF (2 atoms): 4 s on 4 vCPUs (AMD EPYC)."]}